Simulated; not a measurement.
{"formula": "Sr2Ca3Sb4", "space_group": "P2_1/c", "property": "Bader charges", "method": {"name": "r²SCAN+rVV10, with Bader's analysis of the density", "program": "our DFT code", "known_error": "In our tests on over 100 crystals, our DFT code's and VASP's mean charges of an element differed by 0.01 e in the median, and by about 0.3 e at most, in perchlorates, where our DFT code's match a calculation with all the electrons."}, "notes": ["Sites are numbered by element in the order of the structure's list, and are given only where an element's atoms differ by 0.05 e or more.", "A Bader charge is not an oxidation state: in a salt it's usually smaller, and in an alloy it also counts how the atoms share the space.", "Our own script averages the atoms' charges, and gives any maximum of the density on a bond between two like atoms of a non-metal or metalloid to those atoms.", "The values leave out spin–orbit coupling."], "caution": "The crystal's structure or ground state is in some doubt; see the notes after the results.", "structure": {"cell": {"a": 8.905, "b": 8.387, "c": 8.32, "beta": 112.99}, "sites": [["Sr", "4e", 0.3175, 0.186, 0.4519], ["Ca", "2a", 0, 0, 0], ["Ca", "4e", 0.277, 0.6522, 0.2826], ["Sb", "4e", 0.0053, 0.1234, 0.623], ["Sb", "4e", 0.4012, 0.5405, 0.6766]], "relaxed_in": "r²SCAN+rVV10", "starting_structure": "a guess, made by putting other elements into another crystal's structure, and relaxing or resizing it with learned potentials"}, "values": {"mean_charges_e": {"Sr": 1.39, "Ca": 1.38, "Sb": -1.73}, "charges_of_unlike_sites_e": {"Sb1": -1.45, "Sb2": -2.02}, "mean_basin_volumes_Å3": {"Sr": 21.3, "Ca": 15.4, "Sb": 49.3}}, "ground_state": {"method": "r²SCAN+rVV10", "program": "our DFT code", "energy_above_hull_meV_per_atom": 0, "magnetic_order": "none"}, "notes_on_the_results": {"notes": ["The remaining notes are on the crystal's structure and ground state.", "In r²SCAN+rVV10, a gap as narrow as this crystal's is often half the real one, or less."]}, "run_times": {"this_property": ["Our DFT code, r²SCAN+rVV10 single point with Bader charges (18 atoms, 72 k-points): 24 s on 16 vCPUs (AMD EPYC)."]}}